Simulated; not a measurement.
{"material": "R3m GeTe(11-20) on P2₁/c Ba₂TiO₄(10-1)", "family": "junctions of semiconductors and insulators", "design": {"substrate": "Ba2TiO4", "film": "GeTe", "fit": 1}, "method": "One abrupt interface between two stoichiometric slabs in vacuum, at 0 K, with the film strained to the substrate. Indices are on the axes of each space group's standard setting. Each crystal was relaxed beforehand in r²SCAN+rVV10 in VASP. The learned potential PET-MAD ranked its faces and endings, and with D3 chose the arrangement, and but for magnetic metals and some other magnets set the film's thinning and inner displacements and each slab's far face, which DFT holds as they are. r²SCAN+rVV10 in our DFT code (PAW, 480 eV, dipole correction) relaxed up to 6 Å on each side of the interface, and the same atoms of each slab alone, for up to three pairs of endings. The values are those of the pair with the highest work of separation less the cost of its two cuts, which is the potential's less what the bare slabs gain in DFT. Band edges are those of the unstrained bulk crystals in HSE06, plus any spin–orbit shift, lined up by the atoms' potentials in each slab's middle, and followed to the interface along any field there. The spin–orbit shifts of GeTe are HSE06's own, on that build. They're how far the whole zone's edges move, against the mean potential, when the coupling is turned on. The spin–orbit shifts of Ba₂TiO₄ are from r²SCAN in VASP.", "check_against_measurements": {"summary": "The valence offsets were compared with published measurements on 103 pairs, whatever face was measured, and the conduction offsets on 40, many of them derived from measured gaps. They were 0.91 and 0.93 eV off (root mean square). Half of the valence offsets were within 0.38 eV, but 19 missed by over 1 eV, and the worst by 3.9 eV. Sorted afterwards, those with a face that is said to be made neutral by a partly filled plane, or with a warning of a field, did no better than predicting no change, and those with a gap of over 6 eV were about 1.2 eV off. The work and the dipole are unchecked. About a fifth of the library was added after this comparison: most of its magnets, ordered alloys and semimetals, every crystal of over 24 atoms, and those with Pr, Nd or a noble gas.", "properties": {"valence offset": {"bar": "missed, with a mean error in a change of 0.92 eV, against a bar of 0.35 and 1.76 for predicting no change", "least_change_taken_as_resolved": "0.95 eV"}, "conduction offset": {"bar": "missed, with a mean error in a change of 0.70 eV, against a bar of 0.35 and 1.42 for predicting no change", "least_change_taken_as_resolved": "0.95 eV"}}}, "known_limit": "Our DFT code often warns that a k-mesh, which is shifted off Γ, lacks the crystal's symmetry. For 107 bulk crystals with that warning, the HSE06 gaps were within 0.1 eV of VASP's. Its effect on the slabs is untested.", "warnings": ["Only those faces of Ba₂TiO₄ that have small cells were tried, so it may have one of lower energy.", "Nothing tests how far the two crystals would react in time, or whether this interface could be grown. Other faces, endings or oxygen contents can give very different values."], "caution": "Some of these results are doubtful; see the notes after them.", "substrate": {"formula": "Ba2TiO4", "space_group": "P2_1/c", "lattice_lengths_A": [6.095, 7.654, 11.82], "face": "(10-1)", "cells_in_the_ending": 1, "outer_planes_before_relaxing": "O₂, O₂ at 1.2 Å, Ba₄Ti₂ at 1.5 Å, O₂ at 1.8 Å (the cut goes through a plane of O₄, and leaves it partly filled, with O₂)", "on_the_relaxed_bare_face": "each element's outermost atom lies at a depth of 0.0 Å for O, 0.5 Å for Ba and 1.2 Å for Ti", "hse06_gap_eV": 5.76, "r2scan_rvv10_gap_without_spin_orbit_coupling_eV": 4.77, "spin_orbit_coupling_included": true, "bare_ionisation_energy_eV": 6.06, "bare_electron_affinity_eV": 0.29}, "film": {"formula": "GeTe", "space_group": "R3m", "lattice_lengths_A": [4.177, 4.177, 10.751], "face": "(11-20)", "cells_in_the_ending": 1, "outer_planes_before_relaxing": "GeTe, GeTe at 2.1 Å", "on_the_relaxed_bare_face": "each element's outermost atom lies at a depth of 0.0 Å for Te and 0.2 Å for Ge", "note": "The lattice lengths are the unstrained crystal's, and the bare levels the strained film's.", "hse06_gap_eV": 0.6, "r2scan_rvv10_gap_without_spin_orbit_coupling_eV": 0.55, "spin_orbit_coupling_included": true, "bare_ionisation_energy_eV": 4.68, "bare_electron_affinity_eV": 4.08}, "fit": "3 cells of GeTe(11-20) on 1 of Ba₂TiO₄(10-1), with [1-102] along [010], in 80.3 Å² and 150 atoms; the film is strained by +3.3% and +0.0% in the plane and −0.2% along its normal", "values": {"valence_offset_eV": 3.46, "conduction_offset_eV": -1.7, "work_of_separation_J_per_m2": 0.85, "shortest_distance_across_A": 1.87, "interface_dipole_eV": 2.08, "alignment": "straddling (type I), with the lower conduction edge in GeTe and the higher valence edge in GeTe"}, "standard_errors": {}, "definitions": {"valence_offset_eV": "The film's valence edge less the substrate's.", "conduction_offset_eV": "The film's conduction edge less the substrate's.", "work_of_separation_J_per_m2": "The energy to part the interface into two relaxed slabs, with the film still strained.", "shortest_distance_across_A": "The shortest distance between an atom of the substrate and one of the film.", "interface_dipole_eV": "How far joining raises the film's levels against the substrate's, from where a common vacuum level puts them."}, "search": ["the learned potential PET-MAD, with D3's dispersion, relaxed 32 placings, and has a work of separation of 0.85 J/m² for this one", "Ba₂TiO₄ ends, before relaxing and in one cell of its face, in O₂, O₂ at 1.2 Å, Ba₄Ti₂ at 1.5 Å, O₂ at 1.8 Å (the cut goes through a plane of O₄, and leaves it partly filled, with O₂)", "GeTe ends, before relaxing and in one cell of its face, in GeTe, GeTe at 2.1 Å"], "other_endings": [], "bonding": "shortest distance across 1.87 Å (Ge–O, the film's atom first); contacts within 1.17 times their covalent radii and 0.7 Å of both atoms' shortest: Ge–O 2.5 per nm² at 1.87–1.89 Å, Te–Ba 7.5 per nm² at 3.55–3.91 Å, Ge–Ba 1.2 per nm² at 3.73 Å", "structure": {"cell_A": [[7.654, 0.0, 0.0], [0.0, 10.497, 0.0], [0.0, 0.0, 53.76]], "symbols": "O O O O Ba Ba Ti Ti Ba Ba O O O O O O O O Ba Ba Ti Ti Ba Ba O O O O O O O O Ba Ba Ti Ti Ba Ba O O O O O O O O Ba Ba Ti Ti Ba Ba O O O O O O O O Ba Ba Ti Ti Ba Ba O O O O O O O O Ba Ba Ti Ti Ba Ba O O O O Ge Te Ge Te Ge Te Ge Te Ge Te Ge Te Ge Te Ge Te Ge Te Ge Te Ge Te Ge Te Ge Te Ge Te Ge Te Ge Te Ge Te Ge Te Ge Te Ge Te Ge Te Ge Te Ge Te Ge Te Ge Te Ge Te Ge Te Ge Te Ge Te Ge Te Ge Te Ge Te Ge Te", "substrate_atoms": 84, "positions_from_the_learned_potential_A": [[0.94, 0.41, 6.68], [4.83, 2.4, 6.8], [5.27, 5.27, 7.81], [3.7, 9.78, 7.4], [3.8, 7.31, 8.09], [6.05, 0.28, 7.63], [5.72, 3.52, 7.88], [1.97, 10.09, 7.9], [2.19, 2.6, 7.16], [0.02, 6.22, 8.33], [7.55, 3.46, 7.84], [1.31, 8.5, 8.47], [1.93, 0.83, 9.26], [5.3, 2.92, 9.55], [2.4, 5.77, 9.52], [5.89, 7.61, 9.59], [6.22, 10.44, 10.43], [7.56, 5.06, 10.75], [0.02, 2.29, 10.72], [4.98, 5.15, 10.89], [5.53, 8.81, 10.9], [1.67, 5.25, 11.09], [1.2, 8.9, 11.09], [3.81, 1.31, 11.1], [3.76, 8.92, 11.11], [2.44, 3.67, 11.54], [2.03, 6.48, 12.39], [6.31, 8.31, 12.49], [1.34, 0.73, 12.52], [5.62, 2.57, 12.62], [5.21, 5.36, 13.56], [3.91, 0.06, 13.82], [3.83, 7.77, 13.88], [6.45, 0.15, 13.92], [5.97, 3.74, 13.96], [2.14, 0.24, 14.09], [2.62, 3.82, 14.13], [0.0, 6.7, 14.17], [0.08, 3.91, 14.23], [1.38, 9.12, 14.49], [1.79, 1.41, 15.43], [5.17, 3.25, 15.53], [2.49, 6.16, 15.56], [5.86, 8.0, 15.66], [6.27, 0.29, 16.6], [7.57, 5.49, 16.86], [7.65, 2.7, 16.92], [5.03, 5.58, 16.97], [5.51, 9.17, 17.01], [1.69, 5.67, 17.13], [1.21, 9.25, 17.17], [3.82, 1.64, 17.21], [3.74, 9.34, 17.27], [2.44, 4.05, 17.53], [2.03, 6.84, 18.47], [6.31, 8.68, 18.57], [1.34, 1.09, 18.61], [5.62, 2.93, 18.7], [5.29, 5.71, 19.58], [3.86, 0.58, 19.97], [3.84, 8.09, 19.94], [6.43, 0.51, 19.93], [5.95, 4.1, 20.07], [2.08, 0.52, 20.18], [2.6, 4.08, 20.21], [7.65, 7.06, 20.13], [0.04, 4.29, 20.46], [1.4, 9.34, 20.42], [1.49, 1.52, 21.59], [5.17, 3.64, 21.67], [3.1, 6.26, 21.7], [5.84, 8.47, 21.66], [6.08, 0.7, 22.59], [0.51, 6.7, 22.83], [7.42, 2.89, 22.98], [5.53, 6.23, 23.23], [5.26, 9.62, 22.91], [2.1, 5.86, 23.11], [0.98, 9.28, 23.17], [3.64, 2.01, 23.13], [3.49, 9.82, 22.86], [2.0, 4.08, 23.07], [3.23, 6.3, 24.57], [6.02, 8.91, 24.44], [0.27, 1.34, 46.85], [5.05, 3.28, 47.08], [4.02, 1.5, 45.21], [6.34, 10.24, 45.05], [0.41, 1.5, 42.74], [5.1, 3.3, 42.83], [4.21, 1.65, 40.76], [6.4, 10.29, 40.76], [0.38, 1.65, 38.68], [5.13, 3.29, 38.68], [4.21, 1.65, 36.59], [6.4, 10.29, 36.59], [0.38, 1.65, 34.51], [5.13, 3.29, 34.51], [4.21, 1.65, 32.42], [6.4, 10.29, 32.42], [0.39, 1.59, 30.35], [5.11, 3.29, 30.33], [4.14, 1.68, 28.02], [6.46, 10.42, 28.03], [0.38, 1.45, 26.35], [5.14, 3.46, 25.97], [2.82, 4.83, 46.85], [7.6, 6.78, 47.08], [6.57, 5.0, 45.21], [1.24, 3.24, 45.05], [2.96, 5.0, 42.74], [7.65, 6.8, 42.83], [6.76, 5.15, 40.76], [1.3, 3.29, 40.76], [2.93, 5.15, 38.68], [0.02, 6.79, 38.68], [6.76, 5.15, 36.59], [1.3, 3.29, 36.59], [2.93, 5.15, 34.51], [0.02, 6.79, 34.51], [6.76, 5.15, 32.42], [1.3, 3.29, 32.42], [2.94, 5.07, 30.33], [7.65, 6.8, 30.35], [6.66, 5.1, 28.16], [1.27, 3.22, 28.23], [2.86, 5.22, 26.08], [0.02, 6.75, 26.25], [5.37, 8.33, 46.85], [2.5, 10.28, 47.08], [1.47, 8.5, 45.21], [3.79, 6.74, 45.05], [5.51, 8.5, 42.74], [2.55, 10.3, 42.83], [1.66, 8.65, 40.76], [3.85, 6.79, 40.76], [5.49, 8.65, 38.68], [2.57, 10.29, 38.68], [1.66, 8.65, 36.59], [3.85, 6.79, 36.59], [5.49, 8.65, 34.51], [2.57, 10.29, 34.51], [1.66, 8.65, 32.42], [3.85, 6.79, 32.42], [5.45, 8.51, 30.46], [2.6, 10.33, 30.32], [1.59, 8.55, 28.19], [3.8, 6.74, 28.25], [5.49, 8.48, 26.18], [2.57, 10.29, 26.2]], "relaxed_positions_A": [[0.94, 0.41, 6.68], [4.83, 2.4, 6.8], [5.27, 5.27, 7.81], [3.7, 9.78, 7.4], [3.8, 7.31, 8.09], [6.05, 0.28, 7.63], [5.72, 3.52, 7.88], [1.97, 10.09, 7.9], [2.19, 2.6, 7.16], [0.02, 6.22, 8.33], [7.55, 3.46, 7.84], [1.31, 8.5, 8.47], [1.93, 0.83, 9.26], [5.3, 2.92, 9.55], [2.4, 5.77, 9.52], [5.89, 7.61, 9.59], [6.22, 10.44, 10.43], [7.56, 5.06, 10.75], [0.02, 2.29, 10.72], [4.98, 5.15, 10.89], [5.53, 8.81, 10.9], [1.67, 5.25, 11.09], [1.2, 8.9, 11.09], [3.81, 1.31, 11.1], [3.76, 8.92, 11.11], [2.44, 3.67, 11.54], [2.03, 6.48, 12.39], [6.31, 8.31, 12.49], [1.34, 0.73, 12.52], [5.62, 2.57, 12.62], [5.21, 5.36, 13.56], [3.91, 0.06, 13.82], [3.83, 7.77, 13.88], [6.45, 0.15, 13.92], [5.97, 3.74, 13.96], [2.14, 0.24, 14.09], [2.62, 3.82, 14.13], [0.0, 6.7, 14.17], [0.08, 3.91, 14.23], [1.38, 9.12, 14.49], [1.79, 1.41, 15.43], [5.17, 3.25, 15.53], [2.49, 6.16, 15.56], [5.86, 8.0, 15.66], [6.27, 0.29, 16.6], [7.57, 5.49, 16.86], [7.65, 2.7, 16.92], [5.03, 5.58, 16.97], [5.51, 9.17, 17.01], [1.69, 5.67, 17.13], [1.21, 9.25, 17.17], [3.82, 1.64, 17.21], [3.74, 9.34, 17.27], [2.44, 4.05, 17.53], [2.03, 6.84, 18.47], [6.31, 8.68, 18.57], [1.34, 1.09, 18.61], [5.62, 2.93, 18.7], [5.28, 5.71, 19.58], [3.85, 0.61, 19.94], [3.85, 8.11, 19.95], [6.43, 0.51, 19.95], [5.95, 4.1, 20.07], [2.07, 0.52, 20.18], [2.62, 4.1, 20.23], [7.66, 7.05, 20.14], [0.05, 4.29, 20.43], [1.41, 9.33, 20.38], [1.48, 1.49, 21.61], [5.18, 3.64, 21.67], [3.09, 6.3, 21.69], [5.89, 8.5, 21.63], [6.08, 0.71, 22.6], [0.49, 6.68, 22.8], [7.43, 2.92, 23.0], [5.52, 6.23, 23.23], [5.27, 9.62, 22.9], [2.1, 5.87, 23.1], [0.99, 9.28, 23.16], [3.64, 1.99, 23.12], [3.51, 9.79, 22.77], [2.02, 4.09, 22.99], [3.22, 6.31, 24.56], [5.99, 8.86, 24.43], [0.27, 1.34, 46.78], [5.05, 3.28, 47.0], [4.02, 1.5, 45.13], [6.34, 10.24, 44.97], [0.41, 1.5, 42.67], [5.1, 3.3, 42.75], [4.21, 1.65, 40.68], [6.4, 10.29, 40.69], [0.38, 1.65, 38.6], [5.13, 3.3, 38.6], [4.21, 1.65, 36.52], [6.4, 10.29, 36.52], [0.38, 1.65, 34.43], [5.13, 3.3, 34.43], [4.21, 1.65, 32.35], [6.4, 10.29, 32.35], [0.41, 1.56, 30.32], [5.1, 3.29, 30.27], [4.17, 1.72, 27.98], [6.45, 10.41, 28.03], [0.41, 1.46, 26.37], [5.13, 3.49, 25.97], [2.82, 4.84, 46.78], [7.6, 6.78, 47.0], [6.58, 5.0, 45.13], [1.24, 3.24, 44.97], [2.96, 5.0, 42.67], [7.65, 6.8, 42.75], [6.76, 5.15, 40.68], [1.3, 3.3, 40.69], [2.94, 5.15, 38.6], [0.02, 6.79, 38.6], [6.76, 5.15, 36.52], [1.3, 3.3, 36.52], [2.94, 5.15, 34.43], [0.02, 6.79, 34.43], [6.76, 5.15, 32.35], [1.3, 3.3, 32.35], [2.94, 5.05, 30.3], [7.66, 6.83, 30.28], [6.69, 5.06, 28.16], [1.28, 3.22, 28.25], [2.84, 5.24, 26.06], [0.02, 6.71, 26.23], [5.38, 8.33, 46.78], [2.5, 10.28, 47.0], [1.47, 8.5, 45.13], [3.79, 6.74, 44.97], [5.51, 8.5, 42.67], [2.55, 10.3, 42.75], [1.66, 8.65, 40.68], [3.85, 6.79, 40.69], [5.49, 8.65, 38.6], [2.58, 10.29, 38.6], [1.66, 8.65, 36.52], [3.85, 6.79, 36.52], [5.49, 8.65, 34.43], [2.58, 10.29, 34.43], [1.66, 8.65, 32.35], [3.85, 6.79, 32.35], [5.5, 8.57, 30.34], [2.6, 10.31, 30.28], [1.61, 8.52, 28.19], [3.8, 6.73, 28.24], [5.51, 8.45, 26.18], [2.55, 10.32, 26.19]], "largest_force_eV_per_A": 0.022}, "notes_on_the_results": {"warnings": ["Ba₂TiO₄'s bare levels, and so the dipole, are those of its partly filled plane, and may be far from a real surface's. So may the line-up, where the crystals hardly bond.", "The joined cell has rearranged, moving an atom of O in Ba₂TiO₄ by 1.5 Å, and another search could end elsewhere.", "Alone, the slab of Ba₂TiO₄ has rearranged, moving an atom of Ba by 1.3 Å. Its bare levels are that slab's, and the work is measured against it.", "The comparison with measurements had no search of the whole zone, and took every spin–orbit shift from r²SCAN, so it doesn't test how the edges of GeTe are found here."]}, "run_times": ["structure search with the learned potential PET-MAD and D3 (150 atoms): 245 s on 16 vCPUs (Intel Xeon).", "r²SCAN+rVV10 potentials and edges of a bulk crystal in our DFT code, 2 runs (2 to 28 atoms): 11 to 15 s each on 16 vCPUs (AMD EPYC).", "HSE06 band edges of a bulk crystal in our DFT code (28 atoms): 9 s on 60 vCPUs (AMD EPYC).", "HSE06 band edges of a bulk crystal in our DFT code (2 atoms): 11 s on 16 vCPUs (AMD EPYC).", "r²SCAN+rVV10 relaxation of a slab in our DFT code, 3 runs (66 to 150 atoms): 64 to 675 s each on 16 vCPUs (AMD EPYC, Intel Xeon).", "r²SCAN+rVV10 single point of a slab in our DFT code, 3 runs (66 to 150 atoms): 41 to 323 s each on 16 vCPUs (AMD EPYC).", "HSE06 band edges of Ba₂TiO₄, at listed points and over the zone, in our DFT code (28 atoms): 31 s on 16 vCPUs (AMD EPYC).", "HSE06 band edges of GeTe, at listed points and over the zone, in our DFT code (2 atoms): 11 s on 16 vCPUs (AMD EPYC).", "HSE06 band edges of GeTe over the zone, without and with spin–orbit coupling, each started from r²SCAN, in our DFT code (2 atoms): 110 s on 16 vCPUs (Intel Xeon)."]}